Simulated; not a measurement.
{"property": "local vibrational modes of a defect", "host": "rock-salt MgO", "formula": "MgO", "defect": "N on a site of O paired with Ti on a site of Mg", "symbol": "N_O–Ti_Mg", "charge": "0", "space_group_of_the_host": "Fm-3m", "series": ["Local modes of N on a site of O paired with another defect, in rock-salt MgO", "Local modes of N_O–Ti_Mg in rock-salt MgO, by charge", "Local modes of N_O–Ti_Mg(0) across hosts"], "method": "Every value is calculated by DFT, and not measured, in the plane-wave PAW program VASP 6.6.1, and is in the meta-GGA r²SCAN unless it's under another method's name. The cell has 78 sites, on the lattice of r²SCAN in our DFT code, with one mean-value k-point, a cutoff of 500 eV and the PAW files Mg, N_GW_new, O_GW_new and Ti_sv_GW. Each run began with a rough one in PBEsol. The form and spin that it starts from were the lowest at this charge in HSE06, in a search of many sites, shapes and spins in our DFT code, on an earlier build, in which this charge is stable for some Fermi levels. That leaves out states whose carrier spreads into the host's bands. Such a search misses a lower form in about 4% of cases. r²SCAN relaxed that start, and moved the light atom (N#1) by ±0.02 Å along three axes. The other force constants began as the perfect supercell's in r²SCAN, with guessed springs for new bonds. Those that a local mode needs were then calculated, by further moves along it, until at least 95% of it lay along calculated moves. That analysis is by our own code. To compare methods, the screened hybrid HSE06 and the GGAs PBEsol and RPBE were each set to relax the defect in that cell, and to move it there along the highest of those modes, up to three (only the highest of a degenerate set), allowing for a small change in their shape. All keep that one lattice. Each method's own would change its values. There is no dispersion term, spin–orbit coupling, temperature or zero-point expansion of the lattice.", "lab_check": "For modes of heavier atoms, r²SCAN passed a check against 45 measured lines in semiconductors, with none in an oxide. It found no mode for one. Its harmonic values of the rest were 2.0% off on average and 9% at worst, and its changes between defects in one host were 8% off, with the right sign in 269 of the 270 that were over 3%. HSE06 was about 2% off, and PBEsol and RPBE 3 to 4% too low. Over both H and heavier atoms, 45 isotope shifts were 4.6% off. Most of the measured lines were read in abstracts, reviews and tables, and no mode in a gap of the host's bands was among them.", "known_error": "In 95 defects in oxides, nitrides and other crystals with wide gaps, a cell of about twice this size changed local modes by 0.5% on average and 2.6% at most, but for one that relaxed otherwise. A 2×2×2 k-mesh changed those of about 120 defects by 0.2% on average and 3% at most. Harder PAW files at 950 eV changed 115 defects' modes by 0.5% on average and 7% at most. Moving every atom changed three defects' by at most 0.2%. A mode near a band's edge can count as local in one cell and not in another, and one can be missed if it's weakly localised, above all in a gap, or if it lies mostly on a displaced neighbour. Under 1,000 cm⁻¹ HSE06's values, which come from its forces, are now and then rough. ", "definitions": "A local mode here lies outside the perfect crystal's phonon bands (over 1% above their top, or in a gap and 2.5% clear of them), and has at least 30% of its kinetic energy on the light atoms and their neighbours. The defect's other atoms may have modes of their own, which are given apart, and only where they were calculated and lie over 2% above the bands. The point group is that of the atoms within about 3 Å of the defect, to 0.05 Å. Modes that it makes degenerate are given as one, at their mean, since the cell's shape and its k-points can split them, and can lower the point group too. Wavenumbers are harmonic unless they're called anharmonic, and are for each element's commonest isotope. Whether a mode shows in infrared absorption or Raman scattering isn't calculated. A light atom's force constants and own wavenumbers are with every other atom held, along its three principal axes, and aren't lines of a spectrum. Its quartiles are those of the wavenumbers among which its kinetic energy along that axis is shared once all atoms move. Inside the host's bands these are rough, since they rest mostly on the perfect crystal's force constants, and are no sharp lines. A small v is a vacancy.", "structure_in_r²SCAN": {"shape": "One Ti lies on a 6-fold site of Mg, with 1 N at 1.89 Å and 5 O at 2.14 to 2.21 Å. One N lies on a 6-fold site of O, with 1 Ti at 1.89 Å and 5 Mg at 2.12 to 2.16 Å. Those two atoms are 1.89 Å apart.", "point_group": "C4v", "atoms_Å": {"N#1": "0.000 0.000 0.000", "Ti#2": "0.001 1.890 0.000", "Mg#3": "0.000 -0.095 -2.117", "Mg#4": "0.000 -0.095 2.117", "Mg#5": "-2.117 -0.095 0.000", "Mg#6": "2.117 -0.095 0.000", "Mg#7": "-0.001 -2.156 0.000"}, "largest_force_left_eV/Å": 0.004}, "electrons_in_r²SCAN": {"net_spin_μB": 1, "moments_in_the_atoms'_spheres_μB": {"Ti#2": 0.82}, "least_gap_within_one_spin_at_the_k_point_eV": 1.44, "energies_of_other_net_spins_above_it_unrelaxed_eV": {"3 μB": 4.69}}, "top_of_the_host's_phonon_bands_in_r²SCAN": "703 cm⁻¹, from the force constants of a perfect cell of 160 sites. Those lack the long-range field of the longest longitudinal optical waves, which may lie higher, or in a gap. Without that field a gap among the optical bands can also close, and a mode in it then isn't listed.", "local_modes": [{"r²SCAN_wavenumber_cm⁻¹": 780, "degeneracy": 1, "lies": "11% above the host's phonon bands", "motion": "It mainly stretches Ti#2–N#1.", "shares_of_its_kinetic_energy": {"N#1": 0.73, "Ti#2": 0.09}, "moves_for_a_longest_of_1": {"N#1": "0.00 -1.00 0.00", "Ti#2": "0.00 0.19 0.00", "Mg#3": "0.00 0.06 -0.02", "Mg#4": "0.00 0.06 0.02", "Mg#5": "-0.02 0.06 0.00", "Mg#6": "0.02 0.06 0.00"}, "changes_of_bonds_with_those_moves": {"N#1–Ti#2": 1.19, "N#1–Mg#7": -1.02}, "direction_of_N#1's_move": "0° from a ⟨100⟩ direction", "isotopes_in_r²SCAN": [{"change": "¹⁵N in place of ¹⁴N at N#1", "wavenumber_cm⁻¹": 761, "shift_cm⁻¹": -18.9}, {"change": "⁴⁶Ti in place of ⁴⁸Ti at Ti#2", "wavenumber_cm⁻¹": 781, "shift_cm⁻¹": 1.5}], "by_method_cm⁻¹": {"r²SCAN": 780, "HSE06": 782, "PBEsol": 762, "RPBE": 770}, "methods'_range_as_%_of_their_mean": 2.5}], "light_atoms_in_r²SCAN": [{"atom": "N#1", "neighbours_Å": {"Ti#2": 1.89, "Mg#5": 2.119, "Mg#3": 2.119, "Mg#4": 2.119, "Mg#6": 2.119, "Mg#7": 2.156}, "principal_axes": [{"axis": "0.00 1.00 0.00", "force_constant_eV/Å²": 25.7, "own_wavenumber_cm⁻¹": 706, "quartiles_cm⁻¹": [610, 780, 780]}, {"axis": "0.19 0.00 -0.98", "force_constant_eV/Å²": 15.6, "own_wavenumber_cm⁻¹": 551, "quartiles_cm⁻¹": [490, 580, 610]}, {"axis": "0.98 0.00 0.19", "force_constant_eV/Å²": 15.6, "own_wavenumber_cm⁻¹": 551, "quartiles_cm⁻¹": [490, 590, 590]}]}], "bonds_by_method_Å": {"N#1–Ti#2": {"r²SCAN": 1.89, "HSE06": 1.893, "PBEsol": 1.885, "RPBE": 1.89}}, "host_crystal": {"primitive_cell_Å": ["2.1019 -2.1019 0.0000", "-2.1019 0.0000 -2.1019", "2.1019 2.1019 0.0000"], "supercell_matrices": {"78 sites": [[-1, 3, 1], [1, 3, 4], [4, 3, 2]]}}, "run_times": ["r²SCAN relaxation, force constants and local modes, in VASP, in the small cell (78 atoms): 943 s on 16 vCPUs (Intel Xeon).", "HSE06 relaxation and displacements, in VASP, in the small cell (78 atoms): 2,968 s on 32 vCPUs (AMD EPYC).", "PBEsol relaxation and displacements, in VASP, in the small cell (78 atoms): 321 s on 16 vCPUs (AMD EPYC).", "RPBE relaxation and displacements, in VASP, in the small cell (78 atoms): 337 s on 16 vCPUs (Intel Xeon).", "r²SCAN single point at another spin, in VASP, in the small cell (78 atoms): 205 s on 16 vCPUs (AMD EPYC)."]}